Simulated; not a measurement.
{"property": "binding of a point defect to a dislocation", "host": "W", "host_structure": "bcc", "dislocation": "1/2⟨111⟩ 71° mixed dislocation", "burgers_vector": "1/2⟨111⟩, 2.73 Å long", "line": "⟨111⟩", "glide_plane": "{110}", "defect": "Cr in place of W", "series": ["Substitutes for W, and its vacancy, at the 1/2⟨111⟩ 71° mixed dislocation in W, by defect", "Cr in place of W at the dislocations of W, by dislocation", "Substitutional Cr at the 1/2⟨111⟩ 71° mixed dislocation in bcc elements, by host"], "definition": "The defect's energy in the perfect crystal less that at its best place found at the core, each over the same cell without it, so that a positive value means attraction. The defect is defined by the atoms added and removed, and may take any shape.", "cell": "A periodic cell of 609 atoms, 8.2 Å long along the line, has two straight dislocations of opposite sign. Each lies 22 Å from the nearest other, and the cell was strained to cancel its mean normal stresses across the line, which leaves shear stresses of up to 0.9 GPa. One dislocation takes the defect.", "method": "Plane-wave PAW DFT in our DFT code, at 0 K, with no vibrations or spin–orbit coupling. Every run has a cutoff of 330 eV (the middle of its fade, and below the program's default for many elements), with our DFT code's larger frozen core for W, and Gaussian smearing of 0.25 eV. PBEsol relaxed the structures, at its own lattice. The values in r²SCAN and RPBE are single points on those, scaled to each one's own volume. Each supercell's energy follows our DFT code's search for lower electronic states, magnetic ones included. The reference is a perfect supercell of 216 atoms with the same length along the line. Forces are under 0.02 eV/Å, with the atoms over 11 Å across the line from the defect held, on a 1×1×2 k-mesh that is shifted by a quarter step. Half-shifted meshes of 2×2×8 and 3×3×8 in the two cells, run from the same moments with no new search, change PBEsol's binding by +0.00 eV, which is added to each method's value. They also decide between places within 0.08 eV.", "search": "At the core the learned potential PET-OMat made 31 relaxations, from unlike sites and from random leaps. DFT relaxed 5 structures: the lowest of those and some sites picked for their strain or bonding. The perfect crystal was searched likewise, with 1 in DFT.", "known_errors": "This kind of calculation narrowly missed its check against measurements. r²SCAN gave 9 of 13 bindings within a factor of 1.5 (median error 18%), while H in Al, N in Fe, O in Ta and Ag in Al were 36 to 70% too weak. Differences between like cases had 13 of 16 signs right, but a median error of 53%, where 50% was allowed. That covers only the hosts Al, Fe, Ni, Cu, Ag, Ta and W. In a test with embedded-atom potentials, this cell bound a vacancy 9% more strongly in W and 9% more strongly in Fe than a cell over twice as wide. In 5 DFT repeats, a line at least half as long again changed the binding by 0.015 eV (3%) on average. In 11 random cases, a search twice as wide and from another seed changed none by over 0.03 eV (3%). On nine bindings in Al, Cu, Mo and W, eight of them in smaller cells, r²SCAN in VASP differed by 0.012 eV (2%) on average, and by at most 0.035 eV (9%). On 27 in Al, Nb and Ta it differed by 0.029 eV (4%) on average, and most for Fe, whose moments differed too: by 0.12 eV (14%) in Ta, and by 0.23 eV in Nb, where our DFT code found no binding. In 58 tests of r²SCAN, PBEsol and RPBE on small cells, these settings gave forces within 0.5% of those at 600 eV with the default cores.", "binding_energy_eV": {"PBEsol": 0.94, "r²SCAN": 0.93, "RPBE": 0.85}, "agreement": "All find attraction. They span 0.09 eV, or 10% of their mean size.", "by_place": {"about": "PBEsol's binding at each unlike place that it relaxed, on the relaxations' mesh, plus the finer meshes' change of the best place's binding. So the other rows can be 0.1 eV off.", "columns": ["x from the core's middle (Å)", "y", "the clean site's volume (% over the crystal's)", "nearest atoms", "binding (eV)"], "rows": [[-1.2, -0.6, -3.1, "9 W at 2.39–2.96 Å", 0.94], [1.2, -0.6, -2.9, "9 W at 2.39–2.96 Å", 0.93], [0.0, -2.8, -5.1, "14 W at 2.56–3.12 Å", 0.46], [-16.2, 0.2, -0.1, "14 W at 2.69–3.14 Å", 0.01, "between the dislocations"], [-1.6, 2.0, 13.0, "10 W at 2.58–3.22 Å", -0.16]]}, "structures_in_PBEsol": {"about": "Of the main states. Atoms are given in Å from the guest, with z along the line, and at the core y normal to {110}. The crystal's nearest neighbours are 2.73 Å apart. A Löwdin charge depends on its basis, and suits only a comparison of the two places.", "clean_core": {"atoms_unlike_the_crystal's_by_common_neighbour_analysis_in_2.73_ang_of_line": {"other": 4}}, "at_the_core": {"ang_from_the_core's_middle": 1.3, "side": "the extra half-plane's (compressed)", "clean_site's_Voronoi_volume_percent_over_the_crystal's": -3.1, "nearest_atoms": "9 W at 2.39–2.96 Å", "ang_off_its_site": 0.1, "host_atoms_that_moved_over_0.3_bonds": 0, "Lowdin_charge_e": 0.3, "moment_added_to_the_cell_muB": 0.0, "atoms": ["Cr 0.00 0.00 0.00", "W 2.23 0.15 0.84", "W -2.27 0.27 -0.82", "W -1.26 -2.07 0.93", "W 1.17 -2.13 -0.93", "W -0.39 2.40 1.15", "W 0.01 0.08 2.70", "W 0.01 0.07 -2.72", "W -0.39 2.44 -1.53", "W 2.31 0.12 -1.84", "W -2.34 0.25 1.88", "W -1.27 -2.10 -1.79", "W 1.18 -2.15 1.79", "W 2.84 2.50 -0.32", "W -3.16 2.59 0.21"]}, "in_the_perfect_crystal": {"nearest_atoms": "14 W at 2.70–3.14 Å", "ang_off_its_site": 0.0, "host_atoms_that_moved_over_0.3_bonds": 0, "Lowdin_charge_e": 0.35, "moment_added_to_the_cell_muB": 0.0, "atoms": ["Cr 0.00 0.00 0.00", "W -1.27 -2.20 0.90", "W 1.27 -2.20 -0.90", "W -2.55 0.00 -0.90", "W 1.27 2.21 -0.90", "W 2.55 0.00 0.90", "W -1.27 2.21 0.90", "W 0.00 0.00 2.71", "W 0.00 0.00 -2.71", "W 1.28 -2.22 1.81", "W -1.28 -2.22 -1.81", "W -1.28 2.22 -1.81", "W -2.56 0.00 1.81", "W 1.28 2.22 1.81", "W 2.56 0.00 -1.82"]}}, "run_times": ["PBEsol relaxation of the host alone in the dipole's cell, with a search for lower electronic states, in our DFT code (609 atoms): 134 s on one H200.", "a search of a defect's sites and shapes, with the learned potential PET-OMat, 2 runs (216 to 609 atoms): 66 to 70 s each on 16 vCPUs (AMD EPYC).", "PBEsol relaxation of the defect in the dipole's cell, with a search for lower electronic states, in our DFT code, 5 runs (609 atoms): 112 to 138 s each on one H100.", "PBEsol single point of the host alone in the dipole's cell, on a finer mesh, in our DFT code (609 atoms): 82 s on one H100.", "PBEsol single point of the defect in the dipole's cell, on a finer mesh, in our DFT code, 2 runs (609 atoms): 91 to 92 s each on one H100.", "r²SCAN single point of the defect in the dipole's cell, with a search for lower electronic states, in our DFT code (609 atoms): 140 s on one H100.", "r²SCAN single point of the host alone in the dipole's cell, with a search for lower electronic states, in our DFT code (609 atoms): 190 s on one H200.", "RPBE single point of the defect in the dipole's cell, with a search for lower electronic states, in our DFT code (609 atoms): 94 s on one H100.", "RPBE single point of the host alone in the dipole's cell, with a search for lower electronic states, in our DFT code (609 atoms): 99 s on one H100.", "PBEsol relaxation of the host alone in the perfect supercell, with a search for lower electronic states, in our DFT code (216 atoms): 1,036 s on 8 vCPUs (AMD EPYC).", "PBEsol relaxation of the defect in the perfect supercell, with a search for lower electronic states, in our DFT code, which lacked memory, which ended unfinished: 1,301 s on 8 vCPUs (AMD EPYC).", "PBEsol relaxation of the defect in the perfect supercell, with a search for lower electronic states, in our DFT code (216 atoms): 496 s on 16 vCPUs (Intel Xeon).", "PBEsol single point of the host alone in the perfect supercell, on a finer mesh, in our DFT code (216 atoms): 25 s on one H200.", "PBEsol single point of the defect in the perfect supercell, on a finer mesh, in our DFT code (216 atoms): 28 s on one H200.", "r²SCAN single point of the defect in the perfect supercell, with a search for lower electronic states, in our DFT code (216 atoms): 1,849 s on 8 vCPUs (AMD EPYC).", "r²SCAN single point of the host alone in the perfect supercell, with a search for lower electronic states, in our DFT code (216 atoms): 1,299 s on 8 vCPUs (AMD EPYC).", "RPBE single point of the defect in the perfect supercell, with a search for lower electronic states, in our DFT code (216 atoms): 1,247 s on 8 vCPUs (AMD EPYC).", "RPBE single point of the host alone in the perfect supercell, with a search for lower electronic states, in our DFT code (216 atoms): 767 s on 8 vCPUs (AMD EPYC)."]}